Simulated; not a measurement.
{"material": "P6/mmm LaGa₂(10-12) on Fd-3m CoCr₂O₄(100)", "family": "metals on semiconductors and insulators", "design": {"substrate": "CoCr2O4", "film": "LaGa2", "fit": 1}, "method": "One abrupt interface between two stoichiometric slabs in vacuum, at 0 K, with the film strained to the substrate. Indices are on the axes of each space group's standard setting. Each crystal was relaxed beforehand in r²SCAN+rVV10 in VASP. The learned potential PET-MAD ranked its faces and endings, and with D3 chose the arrangement, and but for magnetic metals and some other magnets set the film's thinning and inner displacements and each slab's far face, which DFT holds as they are. r²SCAN+rVV10 in our DFT code (PAW, 480 eV, dipole correction) relaxed up to 6 Å on each side of the interface, and the same atoms of each slab alone, for up to three pairs of endings. The values are those of the pair with the highest work of separation less the cost of its two cuts, which is the potential's less what the bare slabs gain in DFT. Band edges are those of the unstrained bulk crystals in HSE06, plus any spin–orbit shift from r²SCAN in VASP, lined up by the atoms' potentials in each slab's middle, and followed to the interface along any field there.", "check_against_measurements": {"summary": "The barriers were compared with published measurements on 249 pairs, whatever face was measured and with a pair's two barriers related by its measured gap, and were 0.45 eV off for electrons and 0.53 for holes (root mean square), with the largest misses on wide gaps. Their differences between two substrates under one metal beat predicting none, though for electrons only narrowly without the gaps of over 5 eV, but those between two metals on one substrate didn't: they were 0.44 eV off against 0.38, though 70% of those measured at 0.2 eV or more had the right sign. The works were compared with those of 62 pairs, mostly from liquid drops on ceramics or glass and then raised by 28% (the median by which the solid metals' calculated surface energies exceed their liquids' measured surface tensions), and were 0.76 J/m² too high on average, most of all on nitrides, SiC and diamond, and their differences were worse than predicting none (1.04 against 0.54 J/m²). The dipole is unchecked. Where two metals' barriers were calculated to differ by 0.65 eV or more, the measured difference was typically a third of that, so a ranking of metals is the calculation's, and may not hold in real contacts. The 25 electron barriers that were calculated at 0.6 eV or less, with 1.5 eV or more for holes, were 0.5 eV too low on average. About a fifth of the library was added after this comparison: most of its magnets, ordered alloys and semimetals, every crystal of over 24 atoms, and those with Pr, Nd or a noble gas. Eleven electron barriers with those metals, seven of them Cr's, were then 0.77 eV off, or 0.43 without Cr on BN, which was 2.2 eV too low. Three more were stopped unfinished.", "properties": {"electron barrier": {"bar": "missed, with an error in a change of substrate of 0.63 eV, against a bar of 0.40 and 1.31 for predicting no change", "least_change_taken_as_resolved": "0.65 eV"}, "hole barrier": {"bar": "missed, with an error in a change of substrate of 0.80 eV, against a bar of 0.40 and 1.71 for predicting no change", "least_change_taken_as_resolved": "0.8 eV"}}, "failed": {"a barrier's change between two metals on one substrate": "an error of 0.44 eV, against a bar of 0.40 and 0.38 for predicting no change", "work of separation": "an error in a change of 1.04 J/m², against a bar of 0.45 and 0.54 for predicting no change"}}, "known_limit": "Against measurements of liquid metals on crystals with a gap, this method's works of separation did worse than predicting no change. They are those of ideal, clean faces, and can be many times the measured ones, above all on diamond, SiC and nitrides. Our DFT code often warns that a k-mesh, which is shifted off Γ, lacks the crystal's symmetry. For 107 bulk crystals with that warning, the HSE06 gaps were within 0.1 eV of VASP's. Its effect on the slabs is untested.", "warnings": ["HSE06 can miss a magnet's gap by over 1 eV. It makes those of iron(III)'s and chromium(III)'s oxides too wide, and those of manganese(II)'s compounds too narrow.", "Nothing tests how far the two crystals would react in time, or whether this interface could be grown. Other faces, endings or oxygen contents can give very different values."], "caution": "Some of these results are doubtful; see the notes after them.", "substrate": {"formula": "CoCr2O4", "space_group": "Fd-3m", "lattice_lengths_A": [8.302, 8.302, 8.302], "face": "(100)", "cells_in_the_ending": 1, "outer_planes_before_relaxing": "CrO₂, Co at 1.1 Å, Cr₂O₄ at 2.2 Å (the cut goes through a plane of Cr₂O₄, and leaves it partly filled, with CrO₂)", "on_the_relaxed_bare_face": "each element's outermost atom lies at a depth of 0.0 Å for O, 0.5 Å for Cr and 0.6 Å for Co", "hse06_gap_eV": 3.85, "r2scan_rvv10_gap_without_spin_orbit_coupling_eV": 1.65, "spin_orbit_coupling_included": false, "bare_ionisation_energy_eV": 7.02, "bare_electron_affinity_eV": 3.16}, "film": {"formula": "LaGa2", "space_group": "P6/mmm", "lattice_lengths_A": [4.283, 4.283, 4.457], "face": "(10-12)", "cells_in_the_ending": 1, "outer_planes_before_relaxing": "La, Ga at 0.6 Å, Ga at 1.3 Å, La at 1.9 Å", "on_the_relaxed_bare_face": "each element's outermost atom lies at a depth of 0.0 Å for La and 0.5 Å for Ga", "note": "The lattice lengths are the unstrained crystal's, and the bare levels the strained film's.", "bare_work_function_eV": 2.7}, "fit": "2 cells of LaGa₂(10-12) on 2 of CoCr₂O₄(100), with [10-1-1] along [001], in 68.9 Å² and 168 atoms; the film is strained by −3.1% and −4.1% in the plane and +3.2% along its normal", "values": {"electron_barrier_eV": 1.6, "hole_barrier_eV": 2.26, "work_of_separation_J_per_m2": 2.68, "shortest_distance_across_A": 2.0, "interface_dipole_eV": -2.06}, "standard_errors": {}, "definitions": {"electron_barrier_eV": "The substrate's conduction edge less the Fermi level.", "hole_barrier_eV": "The Fermi level less the substrate's valence edge.", "work_of_separation_J_per_m2": "The energy to part the interface into two relaxed slabs, with the film still strained.", "shortest_distance_across_A": "The shortest distance between an atom of the substrate and one of the film.", "interface_dipole_eV": "How far joining raises the film's levels against the substrate's, from where a common vacuum level puts them."}, "search": ["the learned potential PET-MAD, with D3's dispersion, relaxed 96 placings of 4 pairs of endings, and has a work of separation of 2.97 J/m² for this one", "CoCr₂O₄ ends, before relaxing and in one cell of its face, in CrO₂, Co at 1.1 Å, Cr₂O₄ at 2.2 Å (the cut goes through a plane of Cr₂O₄, and leaves it partly filled, with CrO₂)", "LaGa₂ ends, before relaxing and in one cell of its face, in La, Ga at 0.6 Å, Ga at 1.3 Å, La at 1.9 Å", "the potential has no spin, and was given Zn in place of Co and Ga in place of Cr"], "other_endings": ["in the same DFT with CoCr₂O₄ ending in another arrangement of the same planes, which ranks 0.28 J/m² behind: electron barrier 1.64 eV, hole barrier 2.22 eV, dipole −2.58 eV and work of separation 2.32 J/m², with a bare ionisation energy of 7.49 eV for CoCr₂O₄ and Ga–O nearest across (its joined cell's furthest atom, of O, moved 0.83 Å; less sure, for a field in a slab, states deep in a bare slab's gap and a rearranged bare slab)", "in the same DFT with LaGa₂ ending in Ga, Ga at 0.6 Å, La at 1.3 Å, Ga at 1.9 Å, which ranks 0.94 J/m² behind: electron barrier 1.99 eV, hole barrier 1.86 eV, dipole −0.91 eV and work of separation 1.73 J/m², with a bare work function of 4.25 eV for LaGa₂ and Ga–O nearest across (its joined cell's furthest atom, of O, moved 0.59 Å; less sure, for states deep in a bare slab's gap and a rearranged bare slab)"], "bonding": "shortest distance across 2.00 Å (Ga–O, the film's atom first); contacts within 1.17 times their covalent radii and 0.7 Å of both atoms' shortest: Ga–O 1.5 per nm² at 2.00 Å, La–O 13.1 per nm² at 2.22–2.60 Å, Ga–Co 1.5 per nm² at 2.45 Å, Ga–Cr 5.8 per nm² at 2.56–2.75 Å, La–Co 1.5 per nm² at 2.91 Å", "magnetism": ["bulk CoCr₂O₄ is ferrimagnetic, with 2.6 µB on Co (opposed) and 2.8 µB on Cr and 3.0 µB for each formula unit, which came lowest from 7 collinear starts in VASP's r²SCAN before it was relaxed, by 5 meV for each magnetic atom; longer and non-collinear orders weren't tried, and the real crystal's may differ", "in our DFT code's spheres, which differ from VASP's, its magnetic atoms nearest the interface have 2.8 µB on Cr, against 2.1 µB on Cr at the bare face; inside the slab they have 2.4 µB on Cr and 2.4 µB on Co", "with spins started as in the bulk, the joined cell has 57.1 µB, and its parts 54.0"], "moments_of_the_structures_atoms_bohr_magnetons": [-0.17, 2.08, -0.12, -2.27, -0.03, -0.04, 2.34, 2.31, -0.04, -0.04, -2.36, -0.04, -0.03, 2.37, 2.39, -0.03, -0.03, -2.38, -0.03, -0.04, 2.42, 2.42, -0.03, -0.03, -2.38, -0.03, -0.03, 2.41, 2.41, -0.03, -0.03, -2.38, -0.03, -0.03, 2.41, 2.41, -0.03, -0.03, -2.38, -0.03, -0.03, 2.42, 2.41, -0.04, -0.04, -2.38, -0.03, -0.02, 2.41, 2.42, -0.06, -0.04, -2.36, -0.02, -0.02, 2.36, 2.34, -0.05, -0.03, -1.97, 0.02, 2.76, -0.0, -0.17, 2.08, -0.12, -2.27, -0.03, -0.04, 2.34, 2.31, -0.04, -0.04, -2.36, -0.04, -0.03, 2.37, 2.39, -0.03, -0.03, -2.38, -0.03, -0.04, 2.42, 2.42, -0.03, -0.03, -2.38, -0.03, -0.03, 2.41, 2.41, -0.03, -0.03, -2.38, -0.03, -0.03, 2.41, 2.41, -0.03, -0.03, -2.38, -0.03, -0.03, 2.4, 2.4, -0.02, -0.03, -2.38, -0.03, -0.03, 2.38, 2.35, -0.03, -0.02, -2.32, -0.03, -0.01, 2.36, 2.49, -0.02, -0.03, -2.03, 0.0, 2.76, 0.0, 0.0, -0.0, 0.0, -0.0, 0.0, -0.01, 0.0, 0.0, -0.0, 0.0, -0.0, 0.01, -0.0, 0.0, -0.01, -0.01, 0.01, 0.0, -0.01, -0.09, 0.02, 0.0, -0.0, 0.0, -0.01, 0.0, -0.01, 0.0, -0.0, -0.0, 0.0, -0.0, 0.0, 0.0, -0.0, -0.01, -0.0, -0.0, -0.0, -0.01, -0.01, 0.03], "structure": {"cell_A": [[5.871, 5.871, 0.0], [-5.871, 5.871, 0.0], [0.0, 0.0, 46.08]], "symbols": "O Cr O Co O O Cr Cr O O Co O O Cr Cr O O Co O O Cr Cr O O Co O O Cr Cr O O Co O O Cr Cr O O Co O O Cr Cr O O Co O O Cr Cr O O Co O O Cr Cr O O Co O Cr O O Cr O Co O O Cr Cr O O Co O O Cr Cr O O Co O O Cr Cr O O Co O O Cr Cr O O Co O O Cr Cr O O Co O O Cr Cr O O Co O O Cr Cr O O Co O O Cr Cr O O Co O Cr O Ga Ga La Ga Ga La Ga Ga La Ga Ga La Ga Ga La Ga Ga La Ga Ga La Ga Ga La Ga Ga La Ga Ga La Ga Ga La Ga Ga La Ga Ga La Ga Ga La", "substrate_atoms": 126, "positions_from_the_learned_potential_A": [[4.26, 6.27, 6.75], [-3.01, 7.15, 7.22], [1.46, 2.32, 7.14], [5.34, 5.91, 8.22], [2.88, 4.18, 9.07], [-2.9, 7.41, 9.15], [1.4, 2.93, 8.94], [-1.6, 8.83, 9.39], [-0.12, 1.64, 9.3], [-0.1, 4.27, 9.16], [-2.95, 5.75, 10.23], [-1.34, 8.83, 11.27], [1.3, 2.95, 11.11], [0.02, 4.4, 11.26], [0.01, 1.48, 11.26], [-4.54, 5.87, 11.35], [-1.32, 5.86, 11.35], [2.85, 2.93, 12.3], [-0.0, 1.34, 13.25], [-0.0, 4.53, 13.25], [-1.47, 5.87, 13.34], [-4.4, 5.87, 13.34], [2.94, 4.53, 13.43], [-2.94, 7.21, 13.43], [-0.0, 2.94, 14.38], [-4.27, 5.87, 15.32], [-1.6, 5.87, 15.32], [-2.94, 7.34, 15.42], [2.94, 4.4, 15.42], [-1.6, 8.81, 15.51], [1.6, 2.94, 15.51], [0.0, 0.0, 16.45], [2.94, 4.27, 17.4], [-2.94, 7.47, 17.4], [1.47, 2.94, 17.49], [-1.47, 8.81, 17.49], [0.0, 1.6, 17.58], [0.0, 4.27, 17.58], [-2.94, 5.87, 18.53], [-1.34, 8.81, 19.48], [1.34, 2.94, 19.48], [-0.0, 4.4, 19.57], [-0.0, 1.47, 19.57], [-4.53, 5.87, 19.66], [-1.34, 5.87, 19.66], [-2.93, 8.72, 20.57], [0.0, 1.36, 21.6], [-0.03, 4.52, 21.58], [-1.47, 5.86, 21.64], [-4.4, 5.91, 21.65], [2.94, 4.51, 21.63], [-2.92, 7.18, 21.83], [0.03, 2.95, 22.77], [-4.27, 5.85, 23.7], [-1.62, 5.75, 23.82], [-2.88, 7.35, 23.9], [2.96, 4.28, 23.53], [-1.64, 8.82, 23.79], [1.59, 2.97, 24.0], [-0.03, 0.17, 24.74], [-2.89, 7.34, 25.83], [0.81, 8.25, 25.59], [0.56, 5.0, 26.37], [-1.61, 6.27, 6.75], [2.86, 7.15, 7.22], [1.46, 8.19, 7.14], [-0.53, 5.91, 8.22], [-2.99, 4.18, 9.07], [2.97, 7.41, 9.15], [1.4, 8.81, 8.94], [-1.6, 2.96, 9.39], [-0.12, 7.51, 9.3], [-0.1, 10.14, 9.16], [2.92, 5.75, 10.23], [-1.34, 2.96, 11.27], [1.3, 8.82, 11.11], [0.02, 10.27, 11.26], [0.01, 7.35, 11.26], [1.33, 5.87, 11.35], [4.55, 5.86, 11.35], [2.85, 8.81, 12.3], [0.0, 7.21, 13.25], [-0.0, 10.4, 13.25], [4.4, 5.87, 13.34], [1.47, 5.87, 13.34], [-2.94, 4.53, 13.43], [2.94, 7.21, 13.43], [-0.0, 8.81, 14.38], [1.6, 5.87, 15.32], [4.27, 5.87, 15.32], [2.94, 7.34, 15.42], [-2.94, 4.4, 15.42], [-1.6, 2.94, 15.51], [1.6, 8.81, 15.51], [0.0, 5.87, 16.45], [-2.94, 4.27, 17.4], [2.94, 7.47, 17.4], [1.47, 8.81, 17.49], [-1.47, 2.94, 17.49], [0.0, 7.47, 17.58], [0.0, 10.15, 17.58], [2.94, 5.87, 18.53], [-1.34, 2.94, 19.48], [1.34, 8.81, 19.48], [0.0, 10.27, 19.57], [0.0, 7.34, 19.57], [1.34, 5.87, 19.66], [4.53, 5.87, 19.66], [2.94, 8.79, 20.57], [-0.01, 7.18, 21.58], [0.02, 10.43, 21.55], [4.41, 5.88, 21.61], [1.47, 5.85, 21.58], [-2.93, 4.53, 21.75], [2.94, 7.21, 21.75], [-0.08, 8.82, 22.64], [1.65, 5.75, 23.53], [4.26, 5.8, 23.61], [2.91, 7.25, 23.7], [-2.99, 4.34, 23.65], [-1.67, 2.9, 23.94], [1.55, 8.83, 23.83], [0.16, 6.09, 24.66], [2.67, 7.23, 25.63], [-1.87, 2.69, 25.95], [3.84, 4.98, 27.21], [-0.02, 4.36, 39.33], [-2.3, 5.02, 38.75], [2.81, 4.27, 38.51], [4.96, 6.42, 37.65], [2.75, 7.14, 36.98], [-1.0, 3.39, 36.39], [1.16, 5.56, 36.09], [-0.94, 6.39, 35.18], [4.15, 5.6, 34.49], [0.52, 1.98, 33.91], [-1.67, 2.72, 33.25], [0.55, 4.94, 32.6], [2.76, 7.15, 31.93], [0.55, 7.86, 31.3], [-0.14, 1.28, 30.71], [2.03, 3.54, 29.97], [-0.25, 4.15, 29.59], [2.0, 6.19, 27.83], [-1.78, 2.59, 28.49], [1.99, 9.54, 27.41], [-1.68, 5.79, 26.86], [-2.96, 7.3, 39.33], [0.63, 2.08, 38.75], [-0.13, 7.2, 38.51], [2.03, 9.35, 37.65], [-0.19, 10.07, 36.98], [-3.94, 6.32, 36.39], [-1.77, 8.49, 36.09], [2.0, 3.46, 35.18], [1.21, 8.54, 34.49], [-2.42, 4.92, 33.91], [-4.61, 5.66, 33.25], [-2.39, 7.88, 32.6], [-0.22, 10.05, 31.98], [3.49, 4.97, 31.21], [-3.11, 4.24, 30.71], [-0.8, 6.48, 29.88], [-3.08, 7.2, 29.51], [-0.93, 9.41, 28.6], [-4.6, 5.7, 28.45], [5.18, 6.37, 27.14], [1.3, 2.8, 26.51]], "relaxed_positions_A": [[4.26, 6.27, 6.75], [-3.01, 7.15, 7.22], [1.46, 2.32, 7.14], [5.34, 5.91, 8.22], [2.88, 4.18, 9.07], [-2.9, 7.41, 9.15], [1.4, 2.93, 8.94], [-1.6, 8.83, 9.39], [-0.12, 1.64, 9.3], [-0.1, 4.27, 9.16], [-2.95, 5.75, 10.23], [-1.34, 8.83, 11.27], [1.3, 2.95, 11.11], [0.02, 4.4, 11.26], [0.01, 1.48, 11.26], [-4.54, 5.87, 11.35], [-1.32, 5.86, 11.35], [2.85, 2.93, 12.3], [0.0, 1.34, 13.25], [0.0, 4.53, 13.25], [-1.47, 5.87, 13.34], [-4.4, 5.87, 13.34], [2.94, 4.53, 13.43], [-2.94, 7.21, 13.43], [0.0, 2.94, 14.38], [-4.27, 5.87, 15.32], [-1.6, 5.87, 15.32], [-2.94, 7.34, 15.42], [2.94, 4.4, 15.42], [-1.6, 8.81, 15.51], [1.6, 2.94, 15.51], [0.0, 0.0, 16.45], [2.94, 4.27, 17.4], [-2.94, 7.47, 17.4], [1.47, 2.94, 17.49], [-1.47, 8.81, 17.49], [0.0, 1.6, 17.58], [0.0, 4.27, 17.58], [-2.94, 5.87, 18.53], [-1.34, 8.81, 19.48], [1.34, 2.94, 19.48], [0.0, 4.4, 19.57], [0.0, 1.47, 19.57], [-4.53, 5.87, 19.66], [-1.34, 5.87, 19.66], [-2.94, 8.76, 20.6], [0.0, 1.37, 21.56], [-0.01, 4.5, 21.56], [-1.47, 5.86, 21.67], [-4.4, 5.91, 21.67], [2.97, 4.52, 21.7], [-2.91, 7.22, 21.81], [0.02, 2.9, 22.83], [-4.28, 5.9, 23.67], [-1.61, 5.81, 23.72], [-2.88, 7.4, 23.85], [3.03, 4.36, 23.61], [-1.56, 8.84, 23.8], [1.66, 3.01, 23.93], [-0.01, 0.38, 24.7], [-2.82, 7.47, 25.78], [0.88, 8.35, 25.4], [0.65, 5.23, 26.33], [-1.61, 6.27, 6.75], [2.86, 7.15, 7.22], [1.46, 8.19, 7.14], [-0.53, 5.91, 8.22], [-2.99, 4.18, 9.07], [2.97, 7.41, 9.15], [1.4, 8.81, 8.94], [-1.6, 2.96, 9.39], [-0.12, 7.51, 9.3], [-0.1, 10.14, 9.16], [2.92, 5.75, 10.23], [-1.34, 2.96, 11.27], [1.3, 8.82, 11.11], [0.02, 10.27, 11.26], [0.01, 7.35, 11.26], [1.33, 5.87, 11.35], [4.55, 5.86, 11.35], [2.85, 8.81, 12.3], [0.0, 7.21, 13.25], [0.0, 10.4, 13.25], [4.4, 5.87, 13.34], [1.47, 5.87, 13.34], [-2.94, 4.53, 13.43], [2.94, 7.21, 13.43], [0.0, 8.81, 14.38], [1.6, 5.87, 15.32], [4.27, 5.87, 15.32], [2.94, 7.34, 15.42], [-2.94, 4.4, 15.42], [-1.6, 2.94, 15.51], [1.6, 8.81, 15.51], [0.0, 5.87, 16.45], [-2.94, 4.27, 17.4], [2.94, 7.47, 17.4], [1.47, 8.81, 17.49], [-1.47, 2.94, 17.49], [0.0, 7.47, 17.58], [0.0, 10.15, 17.58], [2.94, 5.87, 18.53], [-1.34, 2.94, 19.48], [1.34, 8.81, 19.48], [0.0, 10.27, 19.57], [0.0, 7.34, 19.57], [1.34, 5.87, 19.66], [4.53, 5.87, 19.66], [2.94, 8.83, 20.61], [0.0, 7.17, 21.53], [0.01, 10.44, 21.53], [4.42, 5.89, 21.62], [1.47, 5.83, 21.59], [-2.95, 4.56, 21.75], [2.93, 7.18, 21.66], [-0.09, 8.81, 22.59], [1.63, 5.8, 23.52], [4.26, 5.91, 23.6], [2.86, 7.29, 23.62], [-3.01, 4.37, 23.72], [-1.72, 2.9, 23.79], [1.54, 8.79, 23.62], [0.09, 5.42, 24.52], [2.5, 7.34, 25.55], [-1.8, 2.69, 25.75], [3.76, 5.01, 27.18], [-0.08, 4.4, 39.34], [-2.36, 5.05, 38.77], [2.75, 4.3, 38.52], [4.9, 6.45, 37.66], [2.69, 7.17, 36.99], [-1.06, 3.42, 36.4], [1.11, 5.59, 36.1], [-1.0, 6.42, 35.19], [4.09, 5.63, 34.51], [0.46, 2.01, 33.93], [-1.73, 2.76, 33.26], [0.49, 4.98, 32.61], [2.72, 7.21, 31.91], [0.5, 7.9, 31.37], [-0.19, 1.36, 30.68], [2.0, 3.6, 30.02], [-0.2, 4.27, 29.46], [2.03, 6.37, 27.9], [-1.69, 2.72, 28.31], [2.05, 9.59, 27.31], [-1.62, 5.92, 26.82], [-3.02, 7.33, 39.34], [0.57, 2.12, 38.77], [-0.18, 7.23, 38.52], [1.97, 9.39, 37.66], [-0.25, 10.11, 36.99], [-4.0, 6.35, 36.4], [-1.83, 8.52, 36.1], [1.94, 3.49, 35.19], [1.15, 8.57, 34.51], [-2.47, 4.95, 33.93], [-4.67, 5.69, 33.26], [-2.45, 7.91, 32.61], [-0.2, 10.15, 31.85], [3.44, 5.0, 31.33], [-3.12, 4.29, 30.65], [-0.84, 6.54, 29.91], [-3.11, 7.27, 29.46], [-0.94, 9.53, 28.56], [-4.63, 5.78, 28.33], [5.12, 6.47, 27.03], [1.38, 2.94, 26.51]], "largest_force_eV_per_A": 0.078}, "notes_on_the_results": {"warnings": ["Alone, the slab of CoCr₂O₄ has states deep in its gap, as a face that isn't fully reconstructed does. Its bare levels, the dipole and the work may therefore be far from a real surface's, and so may the line-up where the crystals hardly bond.", "The joined cell has rearranged, moving an atom of O in CoCr₂O₄ by 2.6 Å, and another search could end elsewhere.", "The crystals have begun to react or mix, and the values include that. These atoms have lost at least half of their shortest bonds to their own crystal, and are bonded to the other: 1 O of CoCr₂O₄ (from Cr to La) and 1 O of CoCr₂O₄ (from Co to Ga).", "Alone, the slab of CoCr₂O₄ has rearranged, moving an atom of O by 3.3 Å. Its bare levels are that slab's, and the work is measured against it."]}, "run_times": ["structure search with the learned potential PET-MAD and D3 (168 atoms): 966 s on 16 vCPUs (AMD EPYC).", "r²SCAN+rVV10 potentials and edges of a bulk crystal in our DFT code (14 atoms): 11 s on 16 vCPUs (AMD EPYC).", "HSE06 band edges of a bulk crystal in our DFT code (14 atoms): 33 s on 16 vCPUs (AMD EPYC).", "r²SCAN+rVV10 relaxation of a slab in our DFT code, 11 runs (42 to 168 atoms): 75 to 3,801 s each on 16 vCPUs (AMD EPYC, Intel Xeon).", "r²SCAN+rVV10 single point of a slab in our DFT code, 5 runs (126 to 168 atoms): 170 to 934 s each on 60 vCPUs (AMD EPYC, Intel Xeon).", "r²SCAN+rVV10 single point of a slab in our DFT code, 2 runs (42 atoms): 39 to 48 s each on 16 vCPUs (AMD EPYC, Intel Xeon)."]}